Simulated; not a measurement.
{"property": "local vibrational modes of a defect", "host": "zinc-blende InP", "formula": "InP", "defect": "N on a site of P paired with O on a site of P", "symbol": "N_P–O_P", "charge": "-1", "space_group_of_the_host": "F-43m", "series": ["Local modes of N on a site of P paired with another defect, in zinc-blende InP", "Local modes of N_P–O_P in zinc-blende InP, by charge", "Local modes of N_P–O_P(-1) across hosts"], "method": "Every value is calculated by DFT, and not measured, in the plane-wave PAW program VASP 6.6.1, and is in the meta-GGA r²SCAN unless it's under another method's name. The cell has 64 sites, on the lattice of r²SCAN in our DFT code, with a shifted 2×2×2 k-mesh, a cutoff of 500 eV and the PAW files In_d, N_GW_new, O_GW_new and P_GW. Its charge has a uniform background, and its forces no correction for that. Each run began with a rough one in PBEsol, from neutral atoms, whose mismatch in charge can set off a BRMIX warning there. The form and spin that it starts from were the lowest at this charge in HSE06, in a search of many sites, shapes and spins in our DFT code, on an earlier build, in which this charge is stable for some Fermi levels. That leaves out states whose carrier spreads into the host's bands. Such a search misses a lower form in about 4% of cases. r²SCAN relaxed that start, and moved each light atom (O#1 and N#2) by ±0.02 Å along three axes. The other force constants began as the perfect supercell's in r²SCAN, with guessed springs for new bonds. Those that a local mode needs were then calculated, by further moves along it, until at least 95% of it lay along calculated moves. That analysis is by our own code. To compare methods, r²SCAN, the screened hybrid HSE06 and the GGAs PBEsol and RPBE were each set to relax the defect in a cell of 64 sites with one k-point, and to move it there along the highest of those modes, up to three (only the highest of a degenerate set), allowing for a small change in their shape. All keep that one lattice. Each method's own would change its values. There is no dispersion term, spin–orbit coupling, temperature or zero-point expansion of the lattice.", "lab_check": "For modes of heavier atoms, r²SCAN passed a check against 45 measured lines in semiconductors, with none in an oxide. It found no mode for one. Its harmonic values of the rest were 2.0% off on average and 9% at worst, and its changes between defects in one host were 8% off, with the right sign in 269 of the 270 that were over 3%. HSE06 was about 2% off, and PBEsol and RPBE 3 to 4% too low. Over both H and heavier atoms, 45 isotope shifts were 4.6% off. Most of the measured lines were read in abstracts, reviews and tables, and no mode in a gap of the host's bands was among them.", "known_error": "No larger cell was tried in this host. In silicon, a cell of this size with this k-mesh mostly gave wavenumbers up to 3% lower than one of 216 sites, and another structure for H beside Pt or Ag. Harder PAW files at 950 eV changed 115 defects' modes by 0.5% on average and 7% at most. Moving every atom changed three defects' by at most 0.2%. A mode near a band's edge can count as local in one cell and not in another, and one can be missed if it's weakly localised, above all in a gap, or if it lies mostly on a displaced neighbour. Under 1,000 cm⁻¹ HSE06's values, which come from its forces, are now and then rough. ", "definitions": "A local mode here lies outside the perfect crystal's phonon bands (over 1% above their top, or in a gap and 2.5% clear of them), and has at least 30% of its kinetic energy on the light atoms and their neighbours. The defect's other atoms may have modes of their own, which are given apart, and only where they were calculated and lie over 2% above the bands. The point group is that of the atoms within about 3 Å of the defect, to 0.05 Å. Modes that it makes degenerate are given as one, at their mean, since the cell's shape and its k-points can split them, and can lower the point group too. Wavenumbers are harmonic unless they're called anharmonic, and are for each element's commonest isotope. Whether a mode shows in infrared absorption or Raman scattering isn't calculated. A light atom's force constants and own wavenumbers are with every other atom held, along its three principal axes, and aren't lines of a spectrum. Its quartiles are those of the wavenumbers among which its kinetic energy along that axis is shared once all atoms move. Inside the host's bands these are rough, since they rest mostly on the perfect crystal's force constants, and are no sharp lines. A small v is a vacancy.", "notes": ["In the search this charge was stable over less than 0.15 eV of Fermi levels in HSE06, so it may not occur in equilibrium.", "PBEsol has no values, as by our test it relaxed to another structure, or put the unpaired electrons elsewhere.", "RPBE has no value for a mode that may mix strongly with others in that method, or that it found unstable."], "structure_in_r²SCAN": {"shape": "One O lies 0.69 Å from a 4-fold site of P, with 3 In at 2.15 to 2.20 Å. One N lies on a 4-fold site of P, with 4 In at 2.20 to 2.35 Å. Those two atoms are 4.95 Å apart.", "point_group": "C1, but within 0.15 Å of Cs", "atoms_Å": {"O#1": "0.000 0.000 0.000", "N#2": "-0.218 -3.455 -3.535", "In#3": "-1.574 1.057 1.014", "In#4": "1.044 -1.697 0.883", "In#5": "-1.558 -4.691 -4.763", "In#6": "0.981 0.847 -1.775", "In#7": "1.024 -4.672 -2.158", "In#8": "1.042 -2.090 -4.751", "In#9": "-1.202 -1.905 -2.068"}, "largest_force_left_eV/Å": 0.007}, "electrons_in_r²SCAN": {"net_spin_μB": 0, "least_gap_within_one_spin_at_the_k_point_eV": 0.78, "energies_of_other_net_spins_above_it_unrelaxed_with_64_sites_and_one_k_point_eV": {"2 μB": 1.1}}, "top_of_the_host's_phonon_bands_in_r²SCAN": "341 cm⁻¹, from the force constants of a perfect cell of 216 sites. Those lack the long-range field of the longest longitudinal optical waves, which may lie higher, or in a gap. Without that field a gap among the optical bands can also close, and a mode in it then isn't listed.", "local_modes": [{"r²SCAN_wavenumber_cm⁻¹": 482, "degeneracy": 1, "lies": "41% above the host's phonon bands", "motion": "It mainly stretches In#5–N#2.", "shares_of_its_kinetic_energy": {"N#2": 0.94, "In#5": 0.03}, "moves_for_a_longest_of_1": {"N#2": "0.79 0.44 0.43", "In#5": "-0.04 -0.03 -0.03"}, "changes_of_bonds_with_those_moves": {"N#2–In#5": 1.03, "N#2–In#7": -0.49, "N#2–In#8": -0.51, "N#2–In#9": -0.24}, "direction_of_N#2's_move": "17° from a ⟨111⟩ direction", "isotopes_in_r²SCAN": [{"change": "¹⁵N in place of ¹⁴N at N#2", "wavenumber_cm⁻¹": 467, "shift_cm⁻¹": -15.4}], "by_method_with_64_sites_and_one_k_point_cm⁻¹": {"r²SCAN": 482, "HSE06": 496, "RPBE": 456}, "methods'_range_as_%_of_their_mean": 8.4}, {"r²SCAN_wavenumber_cm⁻¹": 462, "degeneracy": 1, "lies": "35% above the host's phonon bands", "shares_of_its_kinetic_energy": {"N#2": 0.94, "In#7": 0.02}, "moves_for_a_longest_of_1": {"N#2": "-0.01 0.71 -0.71", "In#7": "0.02 -0.03 0.03"}, "changes_of_bonds_with_those_moves": {"N#2–In#7": 0.88, "N#2–In#8": -0.86}, "direction_of_N#2's_move": "1° from a ⟨110⟩ direction", "isotopes_in_r²SCAN": [{"change": "¹⁵N in place of ¹⁴N at N#2", "wavenumber_cm⁻¹": 447, "shift_cm⁻¹": -14.7}], "by_method_with_64_sites_and_one_k_point_cm⁻¹": {"r²SCAN": 462, "HSE06": 471, "RPBE": 457}, "methods'_range_as_%_of_their_mean": 2.9}, {"r²SCAN_wavenumber_cm⁻¹": 439, "degeneracy": 1, "lies": "29% above the host's phonon bands", "shares_of_its_kinetic_energy": {"O#1": 0.92, "In#3": 0.03}, "moves_for_a_longest_of_1": {"O#1": "0.77 -0.56 -0.33", "N#2": "-0.05 -0.02 0.00", "In#3": "-0.06 0.03 0.03"}, "changes_of_bonds_with_those_moves": {"O#1–In#3": 1.06, "O#1–In#4": -0.71, "O#1–In#6": -0.42}, "direction_of_O#1's_move": "18° from a ⟨111⟩ direction", "isotopes_in_r²SCAN": [{"change": "¹⁸O in place of ¹⁶O at O#1", "wavenumber_cm⁻¹": 416, "shift_cm⁻¹": -23.2}], "by_method_with_64_sites_and_one_k_point_cm⁻¹": {"r²SCAN": 434, "HSE06": 439}, "methods'_range_as_%_of_their_mean": 1.2}, {"r²SCAN_wavenumber_cm⁻¹": 384, "degeneracy": 1, "lies": "13% above the host's phonon bands", "shares_of_its_kinetic_energy": {"O#1": 0.88, "In#6": 0.03, "In#4": 0.02}, "moves_for_a_longest_of_1": {"O#1": "-0.10 -0.61 0.79", "N#2": "0.07 -0.06 -0.03", "In#4": "-0.02 0.05 -0.03", "In#6": "0.03 0.04 -0.05"}, "changes_of_bonds_with_those_moves": {"O#1–In#3": -0.16, "O#1–In#4": -0.8, "O#1–In#6": 0.99}, "direction_of_O#1's_move": "9° from a ⟨110⟩ direction", "isotopes_in_r²SCAN": [{"change": "¹⁸O in place of ¹⁶O at O#1", "wavenumber_cm⁻¹": 366, "shift_cm⁻¹": -18.5}]}, {"r²SCAN_wavenumber_cm⁻¹": 362, "degeneracy": 1, "lies": "6% above the host's phonon bands", "shares_of_its_kinetic_energy": {"N#2": 0.78}, "moves_for_a_longest_of_1": {"O#1": "0.02 0.05 -0.06", "N#2": "0.62 -0.55 -0.56"}, "changes_of_bonds_with_those_moves": {"N#2–In#5": -0.27, "N#2–In#7": -0.32, "N#2–In#8": -0.34, "N#2–In#9": 1.01}, "direction_of_N#2's_move": "3° from a ⟨111⟩ direction", "isotopes_in_r²SCAN": [{"change": "¹⁵N in place of ¹⁴N at N#2", "wavenumber_cm⁻¹": 353, "shift_cm⁻¹": -9.1}]}], "light_atoms_in_r²SCAN": [{"atom": "O#1", "neighbours_Å": {"In#3": 2.151, "In#4": 2.179, "In#6": 2.198}, "principal_axes": [{"axis": "0.77 -0.56 -0.32", "force_constant_eV/Å²": 10.6, "own_wavenumber_cm⁻¹": 425, "quartiles_cm⁻¹": [440, 440, 440]}, {"axis": "0.11 0.60 -0.79", "force_constant_eV/Å²": 7.96, "own_wavenumber_cm⁻¹": 368, "quartiles_cm⁻¹": [380, 380, 380]}, {"axis": "-0.63 -0.57 -0.52", "force_constant_eV/Å²": 1.27, "own_wavenumber_cm⁻¹": 147, "quartiles_cm⁻¹": [130, 150, 150]}]}, {"atom": "N#2", "neighbours_Å": {"In#5": 2.198, "In#7": 2.218, "In#8": 2.22, "In#9": 2.35}, "principal_axes": [{"axis": "0.79 0.44 0.43", "force_constant_eV/Å²": 11.4, "own_wavenumber_cm⁻¹": 470, "quartiles_cm⁻¹": [480, 480, 480]}, {"axis": "0.01 -0.71 0.71", "force_constant_eV/Å²": 10.5, "own_wavenumber_cm⁻¹": 451, "quartiles_cm⁻¹": [460, 460, 460]}, {"axis": "-0.61 0.55 0.56", "force_constant_eV/Å²": 6.18, "own_wavenumber_cm⁻¹": 347, "quartiles_cm⁻¹": [360, 360, 360]}]}], "bonds_by_method_with_64_sites_and_one_k_point_Å": {"mean from O#1 to In#3, In#4 and In#6": {"r²SCAN": 2.182, "HSE06": 2.176, "RPBE": 2.234}, "mean from N#2 to In#5, In#7 and In#8": {"r²SCAN": 2.213, "HSE06": 2.207, "RPBE": 2.228}}, "host_crystal": {"primitive_cell_Å": ["2.9534 -2.9534 0.0000", "-2.9534 0.0000 -2.9533", "2.9534 2.9534 0.0000"], "supercell_matrices": {"64 sites": [[-2, -4, -2], [-2, 0, 2], [-2, 0, -2]]}}, "run_times": ["r²SCAN relaxation, force constants and local modes, in VASP, in the small cell, on a 2×2×2 k-mesh (64 atoms): 6,434 s on 32 vCPUs (Intel Xeon).", "r²SCAN relaxation and displacements, in VASP, in the small cell (64 atoms): 1,115 s on 16 vCPUs (AMD EPYC).", "HSE06 relaxation and displacements, in VASP, in the small cell (64 atoms): 2,845 s on 32 vCPUs (AMD EPYC).", "PBEsol relaxation and displacements, in VASP, in the small cell (64 atoms): 679 s on 16 vCPUs (Intel Xeon).", "RPBE relaxation and displacements, in VASP, in the small cell (64 atoms): 1,058 s on 16 vCPUs (AMD EPYC).", "r²SCAN single point at another spin, in VASP, in the small cell (64 atoms): 204 s on 16 vCPUs (AMD EPYC)."]}